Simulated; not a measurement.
{"series": "Li in conducting borides, oxides and phosphides, between the sites", "what_changes": "the host", "about": "These values are gathered from the members' own records, and the series may have further members that aren't given here. A pair of members is compared in the methods that have both. The methods disagree on it if two put it in opposite orders, each by more than any stated margin, and it's otherwise too close to tell if one is within that margin. Signs are counted likewise. A percentage is null where the mean size is within the margin. Agreement between methods doesn't show that they're right.", "quantities": [{"quantity": "the solution energy from the guest's element, in eV", "methods_and_checks": [{"for": ["TiB₂", "ZrB₂", "NbB₂", "MoP", "HfB₂", "TaB₂", "IrO₂"], "about": "Calculated in the DFT code at 0 K, at r²SCAN's structures, which began from a learned potential's search. The other methods are single points. These solution energies haven't been checked against measurements."}, {"for": ["RuO₂"], "about": "The other methods are single points. These solution energies haven't been checked against measurements."}], "members": [{"member": "TiB₂", "note": "Its own record lists a doubt.", "r²SCAN": 6.39, "PBEsol": 6.28, "RPBE": 6.27, "optB86b-vdW": 6.19}, {"member": "ZrB₂", "note": "Its own record lists a doubt.", "r²SCAN": 5.79, "PBEsol": 5.81, "RPBE": 5.81, "optB86b-vdW": 5.74}, {"member": "NbB₂", "note": "In its lowest form the guest has taken a host atom's site, and pushed that atom out. Its own record lists a doubt.", "r²SCAN": 6.21, "PBEsol": 6.37, "RPBE": 6.12, "optB86b-vdW": 6.15}, {"member": "MoP", "r²SCAN": 1.82, "PBEsol": 1.86, "RPBE": 1.88, "optB86b-vdW": 1.81}, {"member": "RuO₂"}, {"member": "HfB₂", "note": "Its own record lists a doubt.", "r²SCAN": 6.67, "PBEsol": 6.62, "RPBE": 6.57, "optB86b-vdW": 6.53}, {"member": "TaB₂", "note": "In its lowest form the guest has taken a host atom's site, and pushed that atom out. Its own record lists a doubt.", "r²SCAN": 5.88, "PBEsol": 6.09, "RPBE": 5.7, "optB86b-vdW": 5.79}, {"member": "IrO₂", "r²SCAN": -1.47, "PBEsol": -1.17, "RPBE": -1.13, "optB86b-vdW": -1.29}]}, {"quantity": "the migration barrier as an interstitial, along the easiest direction, in eV", "methods_and_checks": [{"for": ["TiB₂", "ZrB₂", "NbB₂", "MoP", "HfB₂", "TaB₂", "IrO₂"], "about": "Calculated in the DFT code at 0 K, at r²SCAN's structures, which began from a learned potential's search. The other methods are single points. Interstitials' barriers in compounds haven't been checked against measurements."}, {"for": ["RuO₂"], "about": "The other methods are single points. Interstitials' barriers in compounds haven't been checked against measurements."}], "members": [{"member": "TiB₂", "note": "Its own record lists a doubt.", "r²SCAN": 0.35, "PBEsol": 0.35, "RPBE": 0.35, "optB86b-vdW": 0.35}, {"member": "ZrB₂", "note": "Its own record lists a doubt.", "r²SCAN": 1.02, "PBEsol": 0.89, "RPBE": 0.97, "optB86b-vdW": 0.94}, {"member": "NbB₂", "note": "In its lowest form the guest has taken a host atom's site, and pushed that atom out. Its own record lists a doubt.", "r²SCAN": 0.38, "PBEsol": 0.23, "RPBE": 0.42, "optB86b-vdW": 0.3}, {"member": "MoP", "r²SCAN": 2.26, "PBEsol": 2.2, "RPBE": 2.08, "optB86b-vdW": 2.13}, {"member": "RuO₂"}, {"member": "HfB₂", "note": "Its own record lists a doubt.", "r²SCAN": 0.83, "PBEsol": 0.73, "RPBE": 0.85, "optB86b-vdW": 0.79}, {"member": "TaB₂", "note": "In its lowest form the guest has taken a host atom's site, and pushed that atom out. Its own record lists a doubt.", "r²SCAN": 1.27, "PBEsol": 1.03, "RPBE": 1.32, "optB86b-vdW": 1.16}, {"member": "IrO₂", "r²SCAN": 0.22, "PBEsol": 0.21, "RPBE": 0.2, "optB86b-vdW": 0.2}]}]}